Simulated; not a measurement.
{"property": "how strain changes a point defect's energies", "host": "monoclinic HfO2", "formula": "HfO2", "defect": "N on a site of O paired with Ti on a site of Hf", "symbol": "N_O–Ti_Hf", "method": "Plane-wave PAW DFT, in a supercell of 144 sites with one k-point away from Γ, Gaussian smearing of 0.01 eV and no symmetry, at 0 K and without vibrations, dispersion or spin–orbit coupling. Each charge starts from its own lowest site, structure and spin, which a search of many sites, rebonded shapes and random moves had found in r²SCAN and HSE06, without strain and with an older build. HSE06 relaxed the atoms to 0.005 eV/Å without strain, and to 0.01 at each strain of the series. DD-r²SCAN and r²SCAN each moved the atoms again, without strain. Each method has its own lattice and elastic constants, and its cutoff's middle is 510 eV in HSE06, 570 eV in DD-r²SCAN and 570 eV in r²SCAN. DD-r²SCAN is a dielectric-dependent global hybrid on r²SCAN, whose 22.0% of exact exchange is the inverse of r²SCAN's optical permittivity. Each relaxed cell was searched for lower electronic states, with an open shell's net spin held. A strained one starts from the unstrained structure and magnetic order, so another form may come lower under strain. Dipoles come from the stress less the perfect supercell's, averaged over the defect's own symmetry. Charged formation energies have Kumagai and Oba's correction, with r²SCAN's static permittivity and its slope in the strain. Their dipoles take the band edge's own slope, in place of the program's estimated offset.", "known_error": "Against measurements, and as a share of their mean size, HSE06 missed the volumes of 12 dopants in Si, Ge, GaAs and diamond by 20% on average, the pressure shifts of 16 levels in Si, Ge, GaAs and InP by 19%, and the traceless dipoles of 6 defects in Si and diamond by 26%, with every clear sign right. Most of those levels' shifts are largely the band's own. No other host was checked, and so no oxide or nitride.", "definitions": "Strain and stress are positive in tension. The conventional cell's a lies along x and its b in the plane of x and y, and tensors are listed as xx, yy, zz, yz, xz and xy. The elastic dipole is minus the formation energy's slope in the strain, with the atoms' chemical potentials fixed. The relaxation volume is that energy's slope in the pressure, where 1 Å³ is 6.24 meV/GPa. It's the crystal's change of volume at a fixed number of sites. An atom's listed neighbours are only its nearest, and may leave out bonds that are over about a tenth longer. A charged defect's values depend on where its electrons go, and have the Fermi level tied to the valence band's top unless they name the conduction band. Where a strain splits either edge, dipoles and slopes take its mean, while the series takes the highest valence state and the lowest conduction one. Under biaxial strain the crystal is a film on the named plane with a free face, and under uniaxial stress a bar along the named direction with free sides, both by linear elasticity. The values hold only for the printed form and its copies under the host's symmetry. Any form on an unlike site or along an unlike bond wasn't strained, though it can lie close in energy and have slopes of the other sign.", "notes": ["By the search it can also take the charge -3, -2 and +5, at which it wasn't strained.", "All the methods share a supercell and k-point that needn't have the host's symmetry. Where an unpaired electron has nearly equal orbitals to choose from, that can pick one or turn the dipole."], "host_crystal": {"space_group": "P2_1/c", "a_b_c_Å": {"HSE06": [5.127, 5.174, 5.302], "DD-r²SCAN": [5.102, 5.164, 5.274], "r²SCAN": [5.113, 5.182, 5.295]}, "β_in_HSE06_degrees": 99.6, "volume_per_atom_Å3": {"HSE06": 11.56, "DD-r²SCAN": 11.42, "r²SCAN": 11.53}, "bulk_modulus_GPa": {"HSE06": 209, "DD-r²SCAN": 202, "r²SCAN": 195}, "elastic_constants_in_HSE06_GPa": {"C11": 358, "C12": 180, "C13": 107, "C15": 45, "C22": 421, "C23": 174, "C25": -9, "C33": 305, "C35": 2, "C44": 97, "C46": -11, "C55": 101, "C66": 141}, "band_gap_eV": {"HSE06": 5.72, "DD-r²SCAN": 6.59, "r²SCAN": 4.59}, "gap_under_pressure_meV_per_GPa": {"HSE06": 0.4, "DD-r²SCAN": 7.8, "r²SCAN": 5.4}, "dipole_to_add_per_unit_charge_for_the_conduction_band_in_HSE06_eV": [0.9, 1.7, -2.1, 0.0, -2.7, 0.0]}, "states": [{"charge": 3, "net_spin_μB": 0, "structure_in_HSE06": {"point_group_within_0.1_Å": "1", "in_words": "One Ti has 5 O at 1.90 to 2.01 Å and 1 N at 1.98 Å, and lies 0.44 Å from a site of Hf, which in the perfect crystal has 7 neighbours at a mean 2.15 Å. One N lies between the sites, with 2 O at 1.42 Å and 1 Ti at 1.98 Å. A site of O, which in the perfect crystal has 3 neighbours at a mean 2.08 Å, is empty, with 2 Hf at 2.16 to 2.27 Å and 1 Ti at 2.37 Å from its middle. The host's other largest moves are O by 0.74 Å and O by 0.57 Å.", "nearest_atoms_Å": ["Ti -1.07 0.92 0.12", "N 0.55 -0.18 0.38", "O 0.38 -0.28 1.78", "O 0.86 1.21 0.27", "O -1.39 2.24 -1.21", "O -1.72 2.27 1.36", "O -2.19 -0.30 1.16", "O -1.66 -0.25 -1.41", "Hf 2.35 -1.82 -0.16", "Hf -0.28 -1.43 -2.53"]}, "Bader_charges_and_volumes_in_HSE06": "Ti +2.33 e and 7.1 Å³; N -0.19 e and 9.7 Å³; the perfect host's Hf +2.77 e and 9.8 Å³; the perfect host's O -1.39 e and 12.5 Å³", "elastic_dipole_eV": {"HSE06": [-0.5, 1.0, 3.9, -2.6, 6.3, 3.0], "DD-r²SCAN": [-1.7, 0.3, 1.3, -2.5, 6.8, 2.8], "r²SCAN": [-0.5, 0.9, 1.9, -2.3, 6.3, 2.6]}, "relaxation_volume_Å3": {"HSE06": 0.5, "DD-r²SCAN": -1.4, "r²SCAN": -0.5}, "relaxation_volume_with_the_Fermi_level_at_the_conduction_band_Å3": {"HSE06": 0.6, "DD-r²SCAN": 2.4, "r²SCAN": 2.1}, "slopes_of_the_formation_energy": {"meV_per_%_of_biaxial_strain": {"(0 0 1)": {"HSE06": 53, "DD-r²SCAN": 46, "r²SCAN": 34}}, "meV_per_%_of_strain_under_uniaxial_stress": {"[1 0 0]": {"HSE06": 44, "DD-r²SCAN": 54, "r²SCAN": 43}}}}, {"charge": 2, "net_spin_μB": 1, "structure_in_HSE06": {"point_group_within_0.04_Å": "1", "in_words": "One Ti has 6 O at 1.91 to 2.26 Å and 1 N at 2.01 Å, and lies 0.26 Å from a site of Hf, which in the perfect crystal has 7 neighbours at a mean 2.15 Å. One N has 1 O at 1.36 Å, 1 Ti at 2.01 Å and 1 Hf at 2.34 Å, and lies 0.90 Å from a site of O, which in the perfect crystal has 3 neighbours at a mean 2.08 Å. The host's other largest moves are O by 0.61 Å. The largest moments, in μB, are 0.69 on N and 0.14 on O.", "nearest_atoms_Å": ["Ti -0.62 0.79 -0.10", "N 0.63 -0.77 0.08", "O 0.52 -0.46 1.39", "O -1.16 2.04 -1.45", "O 1.09 1.64 0.20", "O -1.54 2.08 1.12", "O -1.97 -0.48 0.90", "O -1.42 -0.45 -1.67", "Hf 2.51 -2.06 -0.44"]}, "Bader_charges_and_volumes_in_HSE06": "Ti +2.35 e and 7.3 Å³; N -0.43 e and 11.5 Å³", "elastic_dipole_eV": {"HSE06": [-5.8, -3.8, 0.0, -0.8, 3.1, 0.0], "DD-r²SCAN": [-6.0, -3.8, -0.8, -1.0, 3.2, -0.2], "r²SCAN": [-4.9, -3.1, -0.3, -1.0, 2.9, 0.0]}, "relaxation_volume_Å3": {"HSE06": -2.6, "DD-r²SCAN": -3.1, "r²SCAN": -2.5}, "relaxation_volume_with_the_Fermi_level_at_the_conduction_band_Å3": {"HSE06": -2.5, "DD-r²SCAN": -0.6, "r²SCAN": -0.8}, "slopes_of_the_formation_energy": {"meV_per_%_of_biaxial_strain": {"(0 0 1)": {"HSE06": 107, "DD-r²SCAN": 100, "r²SCAN": 86}}, "meV_per_%_of_strain_under_uniaxial_stress": {"[1 0 0]": {"HSE06": 59, "DD-r²SCAN": 61, "r²SCAN": 52}}}}, {"charge": -1, "net_spin_μB": 0, "structure_in_HSE06": {"point_group_within_0.1_Å": "1", "in_words": "One Ti has 1 N at 1.92 Å, 2 O at 1.95 Å and 4 O at 2.16 to 2.37 Å, and lies on a site of Hf, which in the perfect crystal has 7 neighbours at a mean 2.15 Å. One N has 1 Ti at 1.92 Å and 3 Hf at 2.16 to 2.26 Å, and lies 0.15 Å from a site of O, which in the perfect crystal has 4 neighbours at a mean 2.20 Å.", "nearest_atoms_Å": ["Ti 0.30 0.64 0.64", "N -0.32 -0.64 -0.64", "O 1.94 -0.36 0.98", "O 1.41 2.11 -0.02", "O -1.25 1.77 1.62", "Hf -1.89 -1.81 0.28", "O 1.01 1.35 2.58", "Hf -1.48 0.29 -2.30", "O -0.81 -0.84 1.94", "Hf 0.69 -2.25 -1.87", "O -0.91 1.85 -0.99"]}, "Bader_charges_and_volumes_in_HSE06": "Ti +2.36 e and 7.3 Å³; N -1.68 e and 13.5 Å³", "elastic_dipole_eV": {"HSE06": [-2.5, -8.0, -4.4, -1.1, -0.6, -2.0], "DD-r²SCAN": [-1.6, -8.4, -2.7, -1.0, -0.9, -2.2], "r²SCAN": [-1.4, -7.6, -2.9, -1.0, -0.9, -1.8]}, "relaxation_volume_Å3": {"HSE06": -3.0, "DD-r²SCAN": -1.8, "r²SCAN": -1.9}, "relaxation_volume_with_the_Fermi_level_at_the_conduction_band_Å3": {"HSE06": -3.1, "DD-r²SCAN": -3.1, "r²SCAN": -2.8}, "slopes_of_the_formation_energy": {"meV_per_%_of_biaxial_strain": {"(0 0 1)": {"HSE06": 61, "DD-r²SCAN": 72, "r²SCAN": 59}}, "meV_per_%_of_strain_under_uniaxial_stress": {"[1 0 0]": {"HSE06": -15, "DD-r²SCAN": -25, "r²SCAN": -23}}}}], "levels": [{"transition": "(+3/+2)", "above_the_valence_band_eV": {"HSE06": 1.75, "DD-r²SCAN": 1.92, "r²SCAN": 0.75}, "growth_of_its_distance_from_the_valence_band_meV_per_GPa": {"HSE06": -19, "DD-r²SCAN": -11, "r²SCAN": -12}, "growth_of_its_distance_from_the_conduction_band_meV_per_GPa": {"HSE06": 19, "DD-r²SCAN": 19, "r²SCAN": 18}}, {"transition": "(+2/-1)", "notes": ["These charges' lowest forms are different centres, on unlike sites, along unlike axes or with their parts exchanged. So this level and its shifts hold only if the defect can move from one to the other."], "above_the_valence_band_eV": {"HSE06": 1.92, "DD-r²SCAN": 2.33, "r²SCAN": 1.11}, "growth_of_its_distance_from_the_valence_band_meV_per_GPa": {"HSE06": -1, "DD-r²SCAN": 3, "r²SCAN": 1}, "growth_of_its_distance_from_the_conduction_band_meV_per_GPa": {"HSE06": 1, "DD-r²SCAN": 5, "r²SCAN": 4}}], "agreement_of_the_methods": "Each of the defect's volumes and slopes has 3 methods. Of the 15 that aren't close to zero, they differ on the sign of 1 (the volume of the charge +3), and their range is a median 35% of the largest size. They differ on the order of the charges' volumes.", "series_in_HSE06": {"hydrostatic_pressure": {"volume_change_%": [-1.5, 0.0, 1.5], "pressure_GPa": [3.05, 0.0, -3.16], "band_gap_eV": [5.732, 5.718, 5.723], "charge_+3": {"change_in_formation_energy_meV": [-6, 0, -39], "the_same_at_the_conduction_band_meV": [36, 0, -25], "mean_distance_from_Ti_to_its_5_nearest_O_Å": [1.95, 1.954, 1.959], "mean_distance_from_N_to_its_2_nearest_O_Å": [1.418, 1.419, 1.419]}, "charge_+2": {"change_in_formation_energy_meV": [-53, 0, 38], "the_same_at_the_conduction_band_meV": [-26, 0, 48], "mean_distance_from_Ti_to_its_4_nearest_O_Å": [1.981, 1.986, 1.992], "mean_distance_from_N_to_its_1_nearest_O_Å": [1.357, 1.357, 1.358]}, "charge_-1": {"change_in_formation_energy_meV": [-49, 0, 66], "mean_distance_from_Ti_to_its_1_nearest_N_Å": [1.914, 1.917, 1.919], "mean_distance_from_N_to_its_1_nearest_Ti_Å": [1.914, 1.917, 1.919]}, "(+3/+2)_above_the_valence_band_eV": [1.703, 1.751, 1.828], "(+2/-1)_between_different_centres_above_the_valence_band_eV": [1.917, 1.916, 1.925]}, "biaxial_strain_on_(0 0 1)": {"strain_%": [-2.0, -1.0, 0.0, 1.0, 2.0], "stress_GPa": [-8.91, -4.41, 0.0, 4.24, 8.28], "volume_change_per_unit_strain": 1.08, "band_gap_eV": [5.882, 5.782, 5.718, 5.67, 5.63], "rise_of_the_valence_top_beyond_its_mean_slope_meV": [-37, -8, 0, -7, -28], "charge_+3": {"change_in_formation_energy_meV": [-244, -85, 0, 20, -22], "the_same_at_the_conduction_band_meV": [247, 106, 0, -125, -287], "mean_distance_from_Ti_to_its_5_nearest_O_Å": [1.944, 1.949, 1.954, 1.96, 1.965], "mean_distance_from_N_to_its_2_nearest_O_Å": [1.418, 1.418, 1.419, 1.419, 1.42]}, "charge_+2": {"change_in_formation_energy_meV": [-314, -130, 0, 86, 134], "the_same_at_the_conduction_band_meV": [14, -2, 0, -10, -43], "mean_distance_from_Ti_to_its_4_nearest_O_Å": [1.956, 1.971, 1.986, 2.0, 2.016], "mean_distance_from_N_to_its_1_nearest_O_Å": [1.357, 1.357, 1.357, 1.357, 1.356]}, "charge_-1": {"change_in_formation_energy_meV": [-109, -59, 0, 61, 122], "mean_distance_from_Ti_to_its_1_nearest_N_Å": [1.9, 1.908, 1.917, 1.925, 1.933], "mean_distance_from_N_to_its_1_nearest_Ti_Å": [1.9, 1.908, 1.917, 1.925, 1.933]}, "(+3/+2)_above_the_valence_band_eV": [1.681, 1.706, 1.751, 1.817, 1.906], "(+2/-1)_between_different_centres_above_the_valence_band_eV": [1.984, 1.939, 1.916, 1.907, 1.912]}, "uniaxial_stress_along_[1 0 0]": {"strain_%": [-1.0, 0.0, 1.0], "stress_GPa": [-2.48, 0.0, 2.59], "volume_change_per_unit_strain": 0.49, "band_gap_eV": [5.737, 5.718, 5.7], "charge_+3": {"change_in_formation_energy_meV": [-44, 0, 34], "the_same_at_the_conduction_band_meV": [12, 0, -20], "mean_distance_from_Ti_to_its_5_nearest_O_Å": [1.953, 1.954, 1.955], "mean_distance_from_N_to_its_2_nearest_O_Å": [1.418, 1.419, 1.419]}, "charge_+2": {"change_in_formation_energy_meV": [-56, 0, 56], "the_same_at_the_conduction_band_meV": [-18, 0, 19], "mean_distance_from_Ti_to_its_4_nearest_O_Å": [1.982, 1.986, 1.99], "mean_distance_from_N_to_its_1_nearest_O_Å": [1.357, 1.357, 1.358]}, "charge_-1": {"change_in_formation_energy_meV": [17, 0, -13], "mean_distance_from_Ti_to_its_1_nearest_N_Å": [1.915, 1.917, 1.918], "mean_distance_from_N_to_its_1_nearest_Ti_Å": [1.915, 1.917, 1.918]}, "(+3/+2)_above_the_valence_band_eV": [1.739, 1.751, 1.772], "(+2/-1)_between_different_centres_above_the_valence_band_eV": [1.94, 1.916, 1.893]}}, "run_times": ["HSE06 relaxation and search for lower states of the perfect supercell, in the DFT code (144 atoms): 42 s on one H200.", "HSE06 relaxation and search for lower states, in the DFT code, 3 runs (144 atoms): 39 to 59 s each on one H100.", "HSE06 relaxations and searches for lower states under strain of the perfect supercell, in the DFT code, 2 runs (144 atoms): 76 to 92 s each on one H200.", "HSE06 relaxations and searches for lower states under strain of the perfect supercell, in the DFT code (144 atoms): 138 s on one H100.", "HSE06 relaxations and searches for lower states under strain, in the DFT code, 3 runs (144 atoms): 292 to 337 s each on one H100.", "DD-r²SCAN relaxation and search for lower states of the perfect supercell, in the DFT code (144 atoms): 56 s on one H200.", "DD-r²SCAN relaxation and search for lower states, in the DFT code, 3 runs (144 atoms): 58 to 93 s each on one H100.", "r²SCAN relaxation and search for lower states of the perfect supercell, in the DFT code (144 atoms): 178 s on 16 vCPUs (AMD EPYC).", "r²SCAN relaxation and search for lower states, in the DFT code, 3 runs (144 atoms): 186 to 539 s each on 16 vCPUs (AMD EPYC, Intel Xeon)."]}